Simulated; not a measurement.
{"formula": "YAu3F12", "space_group": "R-3c", "property": "orbital make-up of the electronic states", "method": {"name": "r²SCAN, with Löwdin's projections of the states", "program": "our DFT code", "known_error": "In our tests on 61 crystals, our DFT code and VASP agreed within 0.05 eV on a centre and 1 point on a share nine times in ten, but another choice of orbitals often changes a share by 10 to 60% of itself, and typically moves a centre by 0.1 eV, or by 0.3 for an early metal's d and 0.7 for a metal's p."}, "notes": ["Our DFT code projects the states on free atoms' orbitals, made orthogonal by Löwdin's method, and our own script averages over energy, so counts and shares are approximate.", "A shell's centre is the mean energy of the middle 80% of its filled states, over all its element's atoms, and its marks are the means around their 10% and 90% points. Its count includes its share of the bonds, so a formally empty shell has one too.", "What a shell has below the lowest energy that is counted, as in the 2s bands of N, O and F, is left out, so its count can be short.", "Energies are from the valence-band top, and states are counted down to −12 eV. A shell may have gaps between its marks, so its centre is a mean and needn't be a level. Weight in a distant band can pull a mark far out, and the centre too.", "The shares of the highest filled and the lowest empty state are means over any states that are degenerate with them. Those within 0.3 eV can differ, since a flatter band nearby can outweigh that state.", "The rest of the states lies in shells that aren't named, such as most elements' outer s, or in no orbital, as between the atoms. Most metals' empty p shells aren't projected on, so their neighbours' counts and shares take in part of that weight.", "The d shell of Y is wide enough to take in part of the neighbours' states, so its weight in the filled states can be too high.", "These states are calculated without spin–orbit coupling, which would split Au 5d.", "The remaining notes are on the crystal's structure and ground state.", "In our tests on compounds of Rh, Ir, Pd, Pt or Au with oxygen or a halogen, the gap in r²SCAN was typically 30 to 50% narrower than HSE06's, which may itself be too wide.", "With spin–orbit coupling a gap in r²SCAN is usually too narrow, so it needn't be nearer the real one than the gap without."], "caution": "The crystal's structure or ground state is in some doubt; see the notes after the results.", "structure": {"cell": {"a": 10.261, "c": 16.02}, "sites": [["Y", "6a", 0, 0, 0.25], ["Au", "18e", 0.4143, 0, 0.25], ["F", "18e", 0.2239, 0, 0.25], ["F", "18e", 0.5998, 0, 0.25], ["F", "36f", 0.0138, 0.1593, 0.8563]], "relaxed_in": "r²SCAN", "starting_structure": "a guess, made by putting other elements into another crystal's structure, and relaxing or resizing it with learned potentials"}, "values": {"filled_shells": {"Y 4d": {"electrons_per_atom": 0.9, "centre_eV": -4.05, "lower_mark_eV": -6.3, "upper_mark_eV": -1.5}, "Au 5d": {"electrons_per_atom": 8.6, "centre_eV": -2.75, "lower_mark_eV": -5.9, "upper_mark_eV": -0.3}, "F 2p": {"electrons_per_atom": 5.5, "centre_eV": -2.84, "lower_mark_eV": -5.5, "upper_mark_eV": -0.6}}, "shares_within_0.3_eV_of_the_valence_band_top_percent": {"F 2p": 59, "Au 5d": 39, "the rest": 1}, "shares_within_0.3_eV_of_the_conduction_band_bottom_percent": {"Au 5d": 50, "F 2p": 42, "Y 4d": 3, "the rest": 6}, "shares_of_the_highest_filled_state_percent": {"F 2p": 63, "Au 5d": 37, "the rest": 1}, "shares_of_the_lowest_empty_state_percent": {"Au 5d": 52, "F 2p": 39, "the rest": 9}}, "ground_state": {"method": "r²SCAN", "program": "our DFT code", "energy_above_hull_meV_per_atom": 3, "magnetic_order": "none"}, "notes_on_the_results": {"notes": ["The remaining notes are on the crystal's structure and ground state.", "The ground state's band edges weren't searched for again with spin–orbit coupling, so its gap with that may be too wide."]}, "run_times": {"this_property": ["Our DFT code, r²SCAN single point with density of states (32 atoms, 4×4×4 k-mesh, 7×7×7 k-mesh for the density of states): 42 s on 16 vCPUs (AMD EPYC)."]}}